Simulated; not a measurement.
{"formula": "SrMnN2", "space_group": "Cmce", "property": "effective masses", "method": {"name": "r²SCAN without spin–orbit coupling or phonons, as the bare bands' conductivity masses, averaged over each edge's carriers at 300 K", "program": "The DFT code and BoltzTraP2 26.3.1"}, "notes": ["A carrier's mass is the harmonic mean over directions.", "The distance to the next band is the least at one k-point, among the states within 0.1 eV of the edge.", "The moments are held in their order, which a real crystal may have lost at 300 K. Another order, even of nearly the same energy, can halve or double a heavy mass.", "Coordinates of k are in the reciprocal axes of the conventional cell.", "The remaining notes are on the crystal's structure and ground state.", "r²SCAN can choose the wrong magnetic order, or give one to a crystal that really has none."], "caution": "Some of these results are doubtful; see the notes after them.", "values": {"electron_mass_mₑ": 3.0, "electron_masses_by_direction_mₑ": {"along b": 2.0, "along c": 2.9, "along a": 6.3}, "electron_density_of_states_mass_mₑ": 6.8, "effective_density_of_conduction_states_at_300_K_per_cm3": 4.4e+20, "conduction_bottom_at": "near k = (0.17, 1, 0.21)", "distance_to_the_next_conduction_band_of_its_spin_eV": 0.04, "hole_mass_mₑ": 1.4, "hole_masses_by_direction_mₑ": {"along a": 0.6, "along b": 2.8, "along c": 6.6}, "hole_density_of_states_mass_mₑ": 2.9, "effective_density_of_valence_states_at_300_K_per_cm3": 1.2e+20, "valence_top_at": "near k = (0.4, 0, 0.5)", "distance_to_the_next_valence_band_of_its_spin_eV": 0.32}, "structure": {"cell": {"a": 5.468, "b": 11.468, "c": 7.307}, "sites": [["Sr", "8f", 0, 0.1702, 0.0738], ["Mn", "8f", 0, 0.0641, 0.6394], ["N", "8e", 0.25, 0.3595, 0.25], ["N", "8f", 0, 0.099, 0.4005]], "relaxed_in": "r²SCAN", "starting_structure": "a guess, made by putting other elements into a structure that a learned potential had relaxed, and scaling its cell"}, "ground_state": {"method": "r²SCAN", "program": "dft", "energy_above_hull_meV_per_atom": 36, "magnetic_order": "antiferromagnetic"}, "notes_on_the_results": {"notes": ["HSE06 puts the conduction bottom at zone-boundary point k = (0, 1, 0), so the electrons' masses may differ from these.", "The gap of these bands, 0.19 eV, is well under HSE06's, 0.86, but HSE06 can overstate the gaps of such compounds, so either may be the nearer.", "The real crystal may be a metal, without these band edges.", "The remaining notes are on the crystal's structure and ground state.", "The crystal's relaxation moved far from the starting structure.", "Calculated moments can open a gap as narrow as this crystal's in one that is really a metal, as r²SCAN's do in TaSe₂, though a real gap may also be wider."], "on_the_method": {"known_error": "We have no test on magnets or on bands as narrow as its electrons', whose masses depend strongly on the functional, and whose real carriers often hop as small polarons."}}, "run_times": {"this_property": ["r²SCAN single point with band energies, 7 runs (16 atoms, 192 k-points, spin-polarised): from 14 s (bands at 2 k-points) to 77 s (bands at 278 k-points) on 16 vCPUs (AMD EPYC), summing to 5.3 min.", "BoltzTraP2, band interpolation and Boltzmann transport (16 atoms, 10 bands, 701 irreducible k-points): 27 s on 4 vCPUs (AMD EPYC).", "Together these used 87 vCPU-minutes."]}}